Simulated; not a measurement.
{"reaction": "Ir(Me-amd)(CO) + CH3OH → IrH(Me-amd)(CH3O)(CO)", "what": "Oxidative addition in the gas: the metal inserts into the O–H bond of CH3OH.", "abbreviations": {"Me-amd": "N,N'-dimethylacetamidinate, C4H9N2"}, "about": "One reaction of two uncharged molecules in the gas. The first is a precursor for atomic layer or chemical vapour deposition, a fragment of one or the product of its earlier exchanges, and the other a co-reactant, etchant, by-product or radical that it may meet. Such reactions run where doses overlap, and are only analogues of those on a surface. The reaction was listed by rule, so the same pair may react faster in another way, and its molecules may never have been made. Each is taken as a monomer, though some, such as BH3 and many of Al's, dimerise. Formulas show which atoms are joined, and no multiple bonds.", "method": {"program": "PySCF 2.15.1, in Gaussian basis sets with density fitting. Elements beyond Kr have scalar-relativistic core potentials, and lighter ones no relativity.", "search": "The learned potential OrbMol-v2 searched each molecule's shapes, conformers and spins. It sought the path from random guesses with the bonds half made, and by drawing the free molecules together, and followed each saddle down on both sides. Isomers of one complex are taken to interconvert freely.", "structures": "The lowest few forms of each molecule and the lowest path's saddles were relaxed in ωB97X-D3(BJ), in def2-TZVP with def2-SVP on C and H. So were that path's intermediates, and the reactants' complex and the deepest one where the potential binds them by over 34 kJ/mol, in one whole spin. That functional also gave the harmonic vibrations (by finite differences), the dipoles, the Mayer bond orders and the Hirshfeld charges, whose free atoms are spherical, spin-restricted Hartree–Fock ones.", "energies": "Single points on those structures in def2-TZVPD, with no counterpoise correction. ωB97M-V is the main method, and each molecule has the spin that is lowest in it. Open shells are unrestricted, and so is a singlet saddle, pair's complex or molecule with a partly filled d shell, where ωB97X-D3(BJ) finds that lower. Those states were tested for stability only in that functional, from which the others start. The d⁰ molecules of Cr, Ru and Os were tested too, unless a doubt says otherwise, but are taken as open shells only where all four functionals prefer that by 8 kJ/mol or more, since exact exchange favours it. Other singlet molecules are restricted and untested. r²SCAN has no exact exchange, and usually puts barriers too low. Spin–orbit coupling is left out, but for the levels of free O, OH and halogen atoms, which are from separate first-order PBE0 runs in our DFT code.", "thermal_terms": "Ideal gases at 1 bar, of rigid rotors with unscaled harmonic vibrations, each in one conformer. The entropy of modes under about 100 cm⁻¹ is damped by Grimme's formula. All the methods share these terms.", "rates": "Transition-state theory from the free reactants over each saddle, with Eckart's tunnelling. That is in series with their meeting, as hard spheres 5 Å across, and with the products' parting, by detailed balance with such a meeting (or for a single product, with its falling apart at kT/h). They're forward rates, in the limit of high pressure, with any complex in a steady state. An error of 10 kJ/mol changes one eightfold at 300 °C. The shared entropies' error can be tenfold too, and isn't in the spread."}, "known_errors": ["Against measurements on small molecules, ωB97M-V missed three of our five marks. Its reaction enthalpies are off by 7 kJ/mol on average (8%) in 27 cases with no transition metal, which passed, and by 20 (24%) in 14 with one, which missed. Its 16 rates of abstraction are off threefold on average, which passed. Its 12 other rates are off twentyfold, and their changes between like cases by 106%, which missed. The worst are its only two of transition metals: Ti(NMe2)4 with NH3 is ten million times too slow, for no known reason, and Fe(CO)4 with H2, which changes spin, 20,000 times too fast. Its 20 activation energies are off by 7 kJ/mol (42%), which missed. In that order CCSD(T), which lacks that Ti case, is off by 6%, 16%, elevenfold, eightfold and 21%. Four more cases have no calculated rate. Nearly all the rates are of silanes and germanes, and none is of Mo, W, Ru, Rh or Ir, nor of an exchange between centres, a silylation, an addition to an oxo or a transfer of O.", "In 47 random cases with a rate, most of them small, a separate search from other random starts gave one over ten times higher in 1 (2%), by 300,000 times, and over ten times lower in 2.", "DFT refines only the potential's lowest saddle for a stage, unless that fails. "], "molecules": {"Ir(Me-amd)(CO)": {"spin": "singlet", "charges_e": ["Ir +0.06"], "dipole_D": 4.71, "symmetry_number": 1}, "CH3OH": {"spin": "singlet", "reacting_bonds": ["O–H 0.96 Å, order 0.98"], "charges_e": ["O -0.26"], "dipole_D": 1.78, "symmetry_number": 1}, "IrH(Me-amd)(CH3O)(CO)": {"spin": "singlet", "reacting_bonds": ["Ir–O 1.94 Å, order 0.81", "Ir–H 1.54 Å, order 0.95"], "charges_e": ["Ir +0.27"], "dipole_D": 4.0, "symmetry_number": 1}}, "the_parted_bond_in_the_product": "O–H 2.96 Å, order 0.04", "reaction_enthalpy_at_298_K_kJ_mol": {"ωB97M-V": -126.9, "PW6B95-D3(BJ)": -119.9, "PBE0-D3(BJ)": -130.4, "r²SCAN-D4": -152.3, "range": "32.4 kJ/mol, 24% of their mean size", "signs": "agree"}, "of_which_zero_point_kJ_mol": -0.9, "reaction_entropy_at_298_K_J_mol_K": -178.5, "ωB97M-V_reaction_free_energy_at_1_bar_kJ_mol": {"100 °C": -60.0, "200 °C": -41.9, "300 °C": -24.0, "400 °C": -6.4}, "paths": [{"whole_spin": "singlet", "tries": 264, "path": "The lowest found. A lower one may exist.", "stages": [{"saddle_between": "the reactants' complex and the product, by descents on the potential, whose saddle is like this one", "imaginary_mode_cm-1": "1163i", "enthalpy_over_the_free_reactants_at_298_K_kJ_mol": {"ωB97M-V": -42.7, "PW6B95-D3(BJ)": -40.3, "PBE0-D3(BJ)": -51.3, "r²SCAN-D4": -73.0, "range": "32.7 kJ/mol, 63% of their mean size", "signs": "agree"}, "of_which_zero_point_kJ_mol": -6.1, "entropy_at_298_K_J_mol_K": -179.6, "parting": ["O–H 1.38 Å, order 0.32"], "forming": ["Ir–O 2.08 Å, order 0.54", "Ir–H 1.60 Å, order 0.73"], "charge_on_the_first_reactants_atoms_e": 0.08, "structure_Å": "Ir 0.00 0.00 0.00; C -0.60 -3.15 -0.92; H -0.09 -3.55 -1.82; H -0.76 -3.98 -0.21; H -1.58 -2.77 -1.23; N 0.14 -2.06 -0.32; C 1.37 -2.12 0.15; C 2.27 -3.31 0.14; H 2.75 -3.45 1.12; H 3.07 -3.17 -0.61; H 1.72 -4.23 -0.11; N 1.71 -0.91 0.63; C 3.05 -0.50 0.96; H 3.01 0.35 1.65; H 3.63 -0.19 0.07; H 3.61 -1.31 1.47; C 0.31 1.75 0.45; O 0.57 2.83 0.74; C -2.61 1.41 -0.61; H -3.56 1.35 -1.17; H -2.83 1.52 0.46; H -2.07 2.31 -0.95; O -1.88 0.22 -0.86; H -0.63 0.46 -1.40"}], "lowest_complexes_found": [{"what": "the reactants' complex", "enthalpy_over_the_free_reactants_at_298_K_kJ_mol": {"ωB97M-V": -113.0, "PW6B95-D3(BJ)": -106.7, "PBE0-D3(BJ)": -110.9, "r²SCAN-D4": -115.3, "range": "8.6 kJ/mol, 8% of their mean size", "signs": "agree"}, "entropy_at_298_K_J_mol_K": -168.5, "parting": ["O–H 0.97 Å, order 0.94"], "forming": ["Ir–O 2.15 Å, order 0.32", "Ir–H 2.59 Å, order 0.00"], "charge_on_the_first_reactants_atoms_e": -0.24}]}], "rates": {"°C": [100, 200, 300, 400], "log10_rate_constant_cm3_per_molecule_and_s": {"ωB97M-V": [-10.0, -11.0, -11.6, -12.1], "PW6B95-D3(BJ)": [-10.3, -11.2, -11.9, -12.3], "PBE0-D3(BJ)": [-9.5, -10.1, -10.9, -11.4], "r²SCAN-D4": [-9.4, -9.3, -9.4, -9.9], "range": [0.9, 1.9, 2.5, 2.4]}, "ωB97M-V_log10_chance_per_collision": [-0.6, -1.6, -2.4, -2.8], "ωB97M-V_limited_at_300_°C_by": "a saddle", "ωB97M-V_tunnelling_factor_at_the_highest_saddle": [1.0, 1.0, 1.0, 1.0]}, "doubts": ["A single product has to lose its energy in collisions, so at a reactor's low pressure the rate can be far lower, or the product may fall apart in another way.", "Some of these results are doubtful; see the notes after them."], "notes_on_the_results": {"doubts": ["Its highest saddle lies below the free reactants in electronic energy, where transition-state theory overstates the rate. No barrier was sought on the way into the complex before it."]}, "run_times": ["search over shapes, conformers and spins, with the learned potential OrbMol-v2, 3 runs (6 to 24 atoms): 12 to 215 s each on 4 vCPUs (AMD EPYC).", "ωB97X-D3(BJ) relaxations and vibrations, and single points in four functionals, in PySCF (18 atoms): 2,534 s on 8 vCPUs (AMD EPYC).", "ωB97X-D3(BJ) relaxations and vibrations, and single points in four functionals, in PySCF (6 atoms): 31 s on 4 vCPUs (AMD EPYC).", "ωB97X-D3(BJ) relaxations and vibrations, and single points in four functionals, in PySCF (24 atoms): 2,049 s on 16 vCPUs (AMD EPYC).", "search for a reaction's path, with the learned potential OrbMol-v2, 3 runs (24 atoms): 716 to 787 s each on 16 vCPUs (AMD EPYC).", "ωB97X-D3(BJ) saddle search and vibrations, and single points in four functionals, in PySCF (24 atoms): 1,760 s on 16 vCPUs (AMD EPYC).", "ωB97X-D3(BJ) relaxation of a complex, its vibrations, and single points in four functionals, in PySCF (24 atoms): 2,643 s on 16 vCPUs (AMD EPYC)."]}